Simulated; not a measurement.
{"formula": "Cu2Cr3HfS8", "space_group": "Pmna", "property": "phonon spectrum", "method": {"name": "harmonic phonons by finite displacements in r²SCAN", "program": "The DFT code for the forces and phonopy 4.13 for the interpolation, with our own scripts for the force constants and sums", "known_error": "In our tests on crystals that r²SCAN makes magnetic metals, the highest optical frequency at Γ, without any longitudinal shift, was typically 4% from the measured one and at worst 19% (12 crystals), but it gave a stable ferromagnet (hcp Co) a large imaginary mode in two programs."}, "notes": ["The force constants are from frozen waves at 8 distinct wavevectors, on a superlattice that is at least 14 Å across.", "The electrons are smeared by 0.15 eV, which weakens any anomaly that comes from the Fermi surface.", "The sums over the modes are given whether or not the crystal survives to each temperature, and leave out anharmonicity, thermal expansion, the electrons' part and the spins' part.", "The k-points can move a metal's low modes far: in our tests a denser mesh raised one by half in one metal, and made a large imaginary one real in another.", "An instability that the Fermi surface causes between the calculated wavevectors could be missed, as could a weak one to a uniform strain.", "The Debye temperature is that of a Debye spectrum with the same mean frequency, and can lie far from the usual one, which rests on the sound waves.", "The dispersion's lines are in the reciprocal axes of the conventional cell, and run from Γ up to the wave that doubles the primitive cell. A point with * is interpolated, which is least sure for the lowest branches, and can make a real mode imaginary.", "Wavevectors q are in the reciprocal axes of the conventional cell.", "The values leave out spin–orbit coupling.", "The remaining notes are on the crystal's structure and ground state.", "Without a U, r²SCAN can turn an insulating sulfide or selenide with moments into a metal, as r²SCAN did GaV₄S₈ in our tests, though most such metals had no gap in HSE06 either.", "r²SCAN can give a metal moments that are too large, or that the real one lacks, and can choose the wrong order."], "values": {"has_imaginary_modes": false, "highest_frequency_cm-1": 394, "optical_frequencies_at_gamma_cm-1": [65, 66, 72, 86, 89, 89, 90, 107, 107, 118, 122, 123, 125, 127, 128, 128, 129, 133, 141, 153, 159, 166, 167, 167, 168, 171, 181, 184, 207, 219, 221, 225, 235, 237, 238, 238, 249, 249, 251, 255, 257, 259, 263, 266, 266, 270, 273, 274, 277, 280, 280, 280, 287, 289, 290, 290, 290, 291, 292, 293, 298, 301, 306, 311, 314, 334, 340, 343, 343, 346, 346, 348, 354, 356, 358, 361, 364, 365, 380, 383, 394], "frequencies_at_zone_boundary_cm-1": {"q = (0, 0, 1/2)": [46, 46, 47, 47, 69, 69, 88, 88, 92, 92, 99, 99, 121, 121, 121, 121, 124, 124, 126, 126, 135, 135, 145, 145, 168, 168, 171, 171, 181, 181, 205, 205, 212, 212, 235, 235, 238, 238, 248, 248, 251, 251, 254, 254, 257, 257, 267, 267, 268, 268, 276, 276, 278, 278, 286, 286, 287, 287, 290, 290, 292, 292, 296, 296, 305, 305, 309, 309, 339, 339, 341, 341, 347, 347, 353, 353, 354, 354, 360, 360, 374, 374, 390, 390], "q = (0, 1/2, 0)": [51, 57, 63, 69, 73, 73, 78, 87, 101, 104, 109, 112, 117, 123, 124, 124, 124, 128, 130, 131, 137, 138, 139, 150, 165, 170, 171, 174, 177, 179, 194, 208, 212, 217, 226, 238, 240, 245, 246, 247, 248, 248, 256, 257, 257, 260, 265, 267, 268, 271, 275, 276, 278, 280, 281, 285, 288, 289, 289, 290, 290, 293, 294, 299, 304, 306, 312, 322, 329, 332, 333, 337, 342, 350, 352, 353, 355, 360, 363, 367, 375, 380, 382, 387], "q = (1/2, 0, 1/2)": [53, 53, 58, 58, 77, 77, 91, 91, 96, 96, 99, 99, 110, 110, 116, 116, 127, 127, 132, 132, 147, 147, 163, 163, 174, 174, 174, 174, 178, 178, 180, 180, 197, 197, 223, 223, 249, 249, 252, 252, 254, 254, 256, 256, 259, 259, 260, 260, 265, 265, 266, 266, 272, 272, 283, 283, 291, 291, 294, 294, 296, 296, 301, 301, 306, 306, 314, 314, 341, 341, 345, 345, 347, 347, 348, 348, 355, 355, 359, 359, 378, 378, 382, 382], "q = (1/2, 0, 0)": [54, 54, 63, 63, 77, 77, 90, 90, 97, 97, 101, 101, 119, 119, 119, 119, 123, 123, 129, 129, 133, 133, 166, 166, 167, 167, 174, 174, 179, 179, 184, 184, 203, 203, 220, 220, 251, 251, 252, 252, 254, 254, 255, 255, 260, 260, 261, 261, 261, 261, 266, 266, 278, 278, 284, 284, 290, 290, 292, 292, 300, 300, 301, 301, 307, 307, 311, 311, 341, 341, 343, 343, 348, 348, 350, 350, 354, 354, 368, 368, 371, 371, 382, 382], "q = (0, 1/2, 1/2)": [57, 57, 59, 59, 73, 73, 84, 84, 92, 92, 115, 115, 120, 120, 123, 123, 124, 124, 132, 132, 145, 145, 156, 156, 161, 161, 171, 171, 174, 174, 202, 202, 210, 210, 235, 235, 243, 243, 246, 246, 250, 250, 257, 257, 259, 259, 265, 265, 266, 266, 273, 273, 276, 276, 284, 284, 288, 288, 290, 290, 292, 292, 299, 299, 305, 305, 315, 315, 332, 332, 337, 337, 345, 345, 354, 354, 357, 357, 361, 361, 380, 380, 386, 386], "q = (1/2, 1/2, 1/2)": [64, 64, 72, 72, 73, 73, 98, 98, 101, 101, 108, 108, 119, 119, 123, 123, 128, 128, 136, 136, 146, 146, 164, 164, 171, 171, 171, 171, 175, 175, 177, 177, 194, 194, 224, 224, 244, 244, 249, 249, 254, 254, 257, 257, 263, 263, 265, 265, 271, 271, 275, 275, 279, 279, 282, 282, 290, 290, 292, 292, 296, 296, 301, 301, 304, 304, 320, 320, 333, 333, 340, 340, 347, 347, 348, 348, 358, 358, 363, 363, 372, 372, 379, 379], "q = (1/2, 1/2, 0)": [64, 64, 69, 69, 73, 73, 88, 88, 101, 101, 119, 119, 123, 123, 123, 123, 128, 128, 134, 134, 146, 146, 166, 166, 169, 169, 169, 169, 172, 172, 181, 181, 197, 197, 217, 217, 246, 246, 247, 247, 256, 256, 257, 257, 268, 268, 268, 268, 272, 272, 273, 273, 280, 280, 283, 283, 287, 287, 291, 291, 294, 294, 303, 303, 305, 305, 319, 319, 336, 336, 336, 336, 343, 343, 354, 354, 361, 361, 362, 362, 372, 372, 376, 376]}, "dispersion_cm-1": {"(ζ, 0, 0)": {"ζ = 0": [0, 0, 0, 65, 66, 72, 86, 89, 89, 90, 107, 107, 118, 122, 123, 125, 127, 128, 128, 129, 133, 141, 153, 159, 166, 167, 167, 168, 171, 181, 183, 207, 219, 221, 225, 235, 237, 238, 238, 249, 249, 251, 255, 257, 259, 263, 266, 266, 270, 273, 274, 277, 280, 280, 280, 287, 289, 289, 290, 290, 291, 292, 293, 298, 301, 306, 311, 314, 334, 340, 343, 343, 346, 347, 348, 354, 356, 358, 361, 364, 365, 380, 383, 394], "ζ = 1/4*": [31, 35, 61, 64, 71, 72, 86, 88, 89, 95, 110, 110, 113, 117, 119, 121, 123, 125, 127, 128, 132, 148, 152, 155, 167, 168, 169, 178, 179, 179, 180, 201, 211, 214, 219, 227, 244, 244, 247, 249, 252, 252, 256, 258, 258, 259, 263, 264, 266, 268, 270, 277, 278, 279, 279, 288, 289, 290, 291, 291, 294, 297, 299, 300, 302, 307, 312, 313, 336, 342, 343, 343, 343, 347, 350, 352, 357, 359, 361, 363, 370, 377, 380, 391], "ζ = 1/2": [54, 54, 63, 63, 77, 77, 90, 90, 97, 97, 101, 101, 119, 119, 119, 119, 123, 123, 129, 129, 133, 133, 166, 166, 167, 167, 174, 174, 179, 179, 184, 184, 203, 203, 220, 220, 251, 251, 252, 252, 254, 254, 255, 255, 260, 260, 261, 261, 261, 261, 266, 266, 278, 278, 284, 284, 290, 290, 292, 292, 300, 300, 301, 301, 307, 307, 311, 311, 341, 341, 343, 343, 348, 348, 350, 350, 354, 354, 368, 368, 371, 371, 382, 382]}, "(0, ζ, 0)": {"ζ = 0": [0, 0, 0, 65, 66, 72, 86, 89, 89, 90, 107, 107, 118, 122, 123, 125, 127, 128, 128, 129, 133, 141, 153, 159, 166, 167, 167, 168, 171, 181, 183, 207, 219, 221, 225, 235, 237, 238, 238, 249, 249, 251, 255, 257, 259, 263, 266, 266, 270, 273, 274, 277, 280, 280, 280, 287, 289, 289, 290, 290, 291, 292, 293, 298, 301, 306, 311, 314, 334, 340, 343, 343, 346, 347, 348, 354, 356, 358, 361, 364, 365, 380, 383, 394], "ζ = 1/4*": [31, 34, 62, 64, 70, 72, 84, 86, 93, 101, 104, 106, 118, 123, 123, 125, 128, 128, 129, 129, 131, 140, 152, 154, 164, 166, 169, 172, 174, 181, 189, 208, 215, 220, 226, 237, 237, 240, 243, 248, 249, 254, 255, 258, 259, 261, 264, 265, 268, 272, 272, 274, 279, 284, 284, 287, 287, 288, 289, 290, 291, 293, 296, 296, 304, 307, 309, 317, 333, 333, 338, 340, 345, 347, 350, 354, 356, 358, 363, 365, 372, 378, 383, 392], "ζ = 1/2": [51, 57, 63, 69, 73, 73, 78, 87, 101, 104, 109, 112, 117, 123, 124, 124, 124, 128, 130, 131, 137, 138, 139, 150, 165, 170, 171, 174, 177, 179, 194, 208, 212, 217, 226, 238, 240, 245, 246, 247, 248, 248, 256, 257, 257, 260, 265, 267, 268, 271, 275, 276, 278, 280, 281, 285, 288, 289, 289, 290, 290, 293, 294, 299, 304, 306, 312, 322, 329, 332, 333, 337, 342, 350, 352, 353, 355, 360, 363, 367, 375, 380, 382, 387]}, "(0, 0, ζ)": {"ζ = 0": [0, 0, 0, 65, 66, 72, 86, 89, 89, 90, 107, 107, 118, 122, 123, 125, 127, 128, 128, 129, 133, 141, 153, 159, 166, 167, 167, 168, 171, 181, 183, 207, 219, 221, 225, 235, 237, 238, 238, 249, 249, 251, 255, 257, 259, 263, 266, 266, 270, 273, 274, 277, 280, 280, 280, 287, 289, 289, 290, 290, 291, 292, 293, 298, 301, 306, 311, 314, 334, 340, 343, 343, 346, 347, 348, 354, 356, 358, 361, 364, 365, 380, 383, 394], "ζ = 1/4*": [25, 25, 43, 61, 61, 72, 86, 89, 89, 91, 97, 118, 119, 121, 121, 124, 125, 125, 128, 129, 135, 138, 141, 153, 168, 168, 169, 171, 175, 181, 192, 209, 214, 216, 232, 236, 238, 238, 240, 248, 250, 251, 255, 256, 260, 262, 263, 264, 271, 272, 274, 274, 280, 280, 282, 287, 288, 289, 289, 291, 291, 294, 296, 298, 298, 308, 310, 312, 337, 339, 341, 344, 344, 348, 349, 353, 356, 359, 359, 361, 369, 379, 386, 393], "ζ = 1/2": [46, 46, 47, 47, 69, 69, 88, 88, 92, 92, 99, 99, 121, 121, 121, 121, 124, 124, 126, 126, 135, 135, 145, 145, 168, 168, 171, 171, 181, 181, 205, 205, 212, 212, 235, 235, 238, 238, 248, 248, 251, 251, 254, 254, 257, 257, 267, 267, 268, 268, 276, 276, 278, 278, 286, 286, 287, 287, 290, 290, 292, 292, 296, 296, 305, 305, 309, 309, 339, 339, 341, 341, 347, 347, 353, 353, 354, 354, 360, 360, 374, 374, 390, 390]}}, "density_of_states": {"bin_width_cm-1": 20, "percent_of_modes": [0, 0, 2, 5, 4, 5, 9, 3, 7, 3, 3, 2, 11, 10, 12, 5, 3, 9, 5, 2]}, "mean_frequency_cm-1": 231, "mean_frequency_by_element_cm-1": {"Cu": 142, "Cr": 219, "Hf": 101, "S": 273}, "debye_temperature_of_the_mean_frequency_K": 442, "widest_gap_cm-1": 7, "branch_groups": [{"branches": 68, "range_cm-1": [0, 322], "kinetic_energy_percent": {"S": 50, "Cr": 24, "Cu": 17}}, {"branches": 16, "range_cm-1": [329, 394], "kinetic_energy_percent": {"S": 86, "Cr": 10}}], "zero_point_energy_meV_per_atom": 42.9, "vibrational_free_energy_meV_per_atom": {"50 K": 43, "100 K": 40, "200 K": 27, "298 K": 4, "600 K": -108, "1000 K": -314}, "vibrational_entropy_J_per_K_mol_atoms": {"50 K": 2.0, "100 K": 7.2, "200 K": 18.2, "298 K": 26.6, "600 K": 43.0, "1000 K": 55.5}, "isochoric_heat_capacity_J_per_K_mol_atoms": {"50 K": 4.3, "100 K": 11.5, "200 K": 19.5, "298 K": 22.2, "600 K": 24.2, "1000 K": 24.7}, "isochoric_specific_heat_at_298_K_J_per_g_K": 0.433, "mean_on_site_force_constant_N_per_m": {"Cu": 87, "Cr": 167, "Hf": 162, "S": 152}, "rms_displacement_along_one_axis_at_298_K_Å": {"Cu": 0.094, "Cr": 0.078, "Hf": 0.09, "S": 0.081}, "rms_displacement_along_one_axis_at_0_K_Å": {"Cu": 0.046, "Cr": 0.042, "Hf": 0.035, "S": 0.048}, "rms_displacement_by_axis_at_298_K_Å": {"Cu": {"a": 0.094, "b": 0.094, "c": 0.095}, "Cr": {"a": 0.077, "b": 0.079, "c": 0.078}, "Hf": {"a": 0.09, "b": 0.087, "c": 0.092}, "S": {"a": 0.08, "b": 0.081, "c": 0.081}}}, "structure": {"cell": {"a": 7.101, "b": 7.036, "c": 9.983}, "sites": [["Cu", "4h", 0, 0.2369, 0.3737], ["Cr", "2a", 0, 0, 0], ["Cr", "4g", 0.25, 0.748, 0.25], ["Hf", "2d", 0, 0.5, 0], ["S", "4h", 0, 0.0215, 0.7603], ["S", "4h", 0, 0.488, 0.747], ["S", "8i", 0.2429, 0.2387, 0.9916]], "relaxed_in": "r²SCAN", "starting_structure": "a guess, made by putting other elements into another crystal's structure, and relaxing or resizing it with learned potentials"}, "ground_state": {"method": "r²SCAN", "program": "dft", "energy_above_hull_meV_per_atom": 0, "magnetic_order": "ferromagnetic"}, "notes_on_the_results": {"notes": ["The zone's boundary is listed only where a wave doubles the cell. The softest mode there has 37% of its kinetic energy on Hf, 29% on S, 17% on Cr and 16% on Cu, and moves the atoms mostly along b. Hf moves furthest.", "The forces are those of its calculated ferromagnetic order at 0 K.", "The remaining notes are on the crystal's structure and ground state.", "The ground state's Fermi level lies about 0.4 eV below a gap of about 0.3 eV, with 2 holes between them for every 28 atoms."]}, "run_times": {"this_property": ["r²SCAN single point, 115 runs (spin-polarised): from 55 s (28 atoms, 128 k-points) to 6.5 min (56 atoms, 64 k-points) on 16 vCPUs (AMD EPYC), summing to 6.6 h.", "phonopy, phonon spectrum and thermal properties from given force constants (28 atoms): 2 s on 4 vCPUs (AMD EPYC).", "phonopy, phonon density of states from given force constants (28 atoms): 2 s on 4 vCPUs (AMD EPYC).", "phonopy, phonon dispersion from given force constants (28 atoms): 2 s on 4 vCPUs (AMD EPYC).", "Together these used 106 vCPU-hours."]}}